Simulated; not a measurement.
{"series": "Adsorption of the methylchlorosilanes on bare hexagonal La₂O₃(0001)", "what_changes": "the number of Cl", "about": "These values are gathered from the members' own records, and the series may have further members that aren't given here. A pair of members is compared in the methods that have both. The methods disagree on it if two put it in opposite orders, each by more than any stated margin, and it's otherwise too close to tell if one is within that margin. Signs are counted likewise. A percentage is null where the mean size is within the margin. Agreement between methods doesn't show that they're right.", "quantities": [{"quantity": "adsorption energy, in eV", "methods_and_checks": ["Plane-wave PAW DFT, with one adsorbate in a periodic slab's cell. A learned potential proposed the poses, r²SCAN+rVV10 relaxed the best, and the other functionals took its lowest structure, which they relaxed again on metals and left as it was elsewhere, so another form may be lower in them. Each value is for the lowest structure found in which the adsorbate stays whole, counted from the clean slab and the free adsorbate, and is negative for binding. A member that reacted in every start, or in effect in its lowest structure, is missing. Reactions weren't searched for and no barrier was calculated, so a member with no remark on a lower product may be only metastable too. Members can also differ in their cell, as each one's coverage shows, and unlike surfaces in their slab's thickness and in how fully they're ended."], "members": [{"member": "SiMe4", "note": "0.8 per nm²; H partly bonded to the surface's La at 2.88 Å; its class is unchecked against measurements", "r²SCAN+rVV10": -0.48, "rev-vdW-DF2": -0.38, "RPBE-D3": -0.43, "HSE06-D3": -0.68, "ωB97M-V": -0.5}, {"member": "SiMe3Cl", "note": "0.8 per nm²; Cl bonded to the surface's La at 3.22 Å; the search also met a lower product of a reaction, at -2.32 eV in r²SCAN+rVV10; its class is unchecked against measurements", "r²SCAN+rVV10": -0.58, "rev-vdW-DF2": -0.45, "RPBE-D3": -0.42, "HSE06-D3": -0.79, "ωB97M-V": -0.63}, {"member": "SiCl4", "note": "0.8 per nm²; Si bonded to the surface's O at 1.68 Å; the search also met a lower product of a reaction, at -2.82 eV in r²SCAN+rVV10; its class is unchecked against measurements", "r²SCAN+rVV10": -1.75, "rev-vdW-DF2": -1.45, "RPBE-D3": -1.15, "HSE06-D3": -2.22, "ωB97M-V": -1.76}], "agreement": {"margin": 0.05, "all methods": {"on_each_member's_sign": {"agree": 3, "disagree": 0}, "on_each_pair's_order": {"agree": 2, "disagree": 0, "too_close_to_tell": 1}}, "rev-vdW-DF2 against r²SCAN+rVV10": {"on_each_member's_sign": {"agree": 3, "disagree": 0}, "on_each_pair's_order": {"agree": 3, "disagree": 0}, "mean_difference": 0.177, "mean_absolute_difference_as_percent_of_the_mean_size": 18.9, "mean_absolute_difference_in_changes_between_members_as_percent_of_their_mean_size": 15.7}, "RPBE-D3 against r²SCAN+rVV10": {"on_each_member's_sign": {"agree": 3, "disagree": 0}, "on_each_pair's_order": {"agree": 2, "disagree": 0, "too_close_to_tell": 1}, "mean_difference": 0.27, "mean_absolute_difference_as_percent_of_the_mean_size": 28.8, "mean_absolute_difference_in_changes_between_members_as_percent_of_their_mean_size": 43.3}, "HSE06-D3 against r²SCAN+rVV10": {"on_each_member's_sign": {"agree": 3, "disagree": 0}, "on_each_pair's_order": {"agree": 3, "disagree": 0}, "mean_difference": -0.293, "mean_absolute_difference_as_percent_of_the_mean_size": 31.3, "mean_absolute_difference_in_changes_between_members_as_percent_of_their_mean_size": 21.3}, "ωB97M-V against r²SCAN+rVV10": {"on_each_member's_sign": {"agree": 3, "disagree": 0}, "on_each_pair's_order": {"agree": 3, "disagree": 0}, "mean_difference": -0.0267, "mean_absolute_difference_as_percent_of_the_mean_size": 2.8, "mean_absolute_difference_in_changes_between_members_as_percent_of_their_mean_size": 3.1}}}]}